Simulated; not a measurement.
{"formula": "Eu3AlVS7", "space_group": "P6_3", "property": "orbital make-up of the electronic states", "method": {"name": "r²SCAN, with Löwdin's projections of the states", "program": "our DFT code", "known_error": "In our tests on 61 crystals, our DFT code and VASP agreed within 0.05 eV on a centre and 1 point on a share nine times in ten, but another choice of orbitals often changes a share by 10 to 60% of itself, and typically moves a centre by 0.1 eV, or by 0.3 for an early metal's d and 0.7 for a metal's p."}, "notes": ["Our DFT code projects the states on free atoms' orbitals, made orthogonal by Löwdin's method, and our own script averages over energy, so counts and shares are approximate.", "A shell's centre is the mean energy of the middle 80% of its filled states, over all its element's atoms, and its marks are the means around their 10% and 90% points. Its count includes its share of the bonds, so a formally empty shell has one too.", "Densities of states are of both spins, and are converged to about 5%, except beside narrow peaks and in dips. Those at the Fermi level are averaged over about 0.1 eV, so beside a steep edge they take in its tail.", "The rest of the states lies in shells that aren't named, such as most elements' outer s, or in no orbital, as between the atoms. Most metals' empty p shells aren't projected on, so their neighbours' counts and shares take in part of that weight.", "The d shell of Eu is wide enough to take in part of the neighbours' states, so its weight in the filled states and at the Fermi level can be too high.", "These states are calculated without spin–orbit coupling, which would split Eu 4f.", "The remaining notes are on the crystal's structure and ground state.", "r²SCAN can make the volume of a compound of divalent Eu 5% too small.", "r²SCAN can give a metal moments that are too large, or that the real one lacks, and can choose the wrong order."], "caution": "The crystal's structure or ground state is in some doubt; see the notes after the results.", "values": {"filled_shells": {"Eu 5d": {"electrons_per_atom": 1.6, "centre_eV": null, "lower_mark_eV": null, "upper_mark_eV": -1.2}, "Eu 4f": {"electrons_per_atom": 6.6, "centre_eV": -0.68, "lower_mark_eV": -1.2, "upper_mark_eV": -0.3}, "Al 3p": {"electrons_per_atom": 1.6, "centre_eV": null, "lower_mark_eV": null, "upper_mark_eV": -2.1}, "V 3d": {"electrons_per_atom": 3.6, "centre_eV": -2.26, "lower_mark_eV": -5.5, "upper_mark_eV": -0.3}, "S 3p": {"electrons_per_atom": 4.7, "centre_eV": -2.49, "lower_mark_eV": -4.4, "upper_mark_eV": -1.0}}, "states_at_the_fermi_level_per_eV_per_atom": 1.0, "mean_states_per_eV_per_atom_in_ranges_from_the_fermi_level": {"−1.5 to 0 eV": 1.62, "−0.3 to 0 eV": 0.67, "0 to 0.3 eV": 0.64, "0 to 1.5 eV": 0.19}, "shares_at_the_fermi_level_percent": {"Eu 4f": 73, "S 3p": 14, "V 3d": 10, "Eu 5d": 2, "the rest": 1}, "states_at_the_fermi_level_per_eV_per_atom_of_its_element": {"Eu 5d": 0.066, "Eu 4f": 2.93, "Al 3p": 0.012, "V 3d": 1.19, "S 3p": 0.23}}, "structure": {"cell": {"a": 10.054, "c": 6.15}, "sites": [["Eu", "6c", 0.143, 0.3869, 0], ["Al", "2b", "1/3", "2/3", 0.4225], ["V", "2a", 0, 0, 0.3253], ["S", "2b", "1/3", "2/3", 0.7829], ["S", "6c", 0.085, 0.216, 0.5816], ["S", "6c", 0.1001, 0.5856, 0.279]], "relaxed_in": "r²SCAN", "starting_structure": "a guess, made by putting other elements into another crystal's structure, and relaxing or resizing it with learned potentials"}, "ground_state": {"method": "r²SCAN", "program": "our DFT code", "energy_above_hull_meV_per_atom": 3, "magnetic_order": "ferromagnetic"}, "notes_on_the_results": {"notes": ["Part of Eu 5d lies far down, among the s bands, which pull its lower mark down to −12.4 eV, and can pull its centre too, which comes out at −4.42 eV, so neither is given as a value.", "Part of Al 3p lies far down, among the s bands, which pull its lower mark down to −12.0 eV, and can pull its centre too, which comes out at −6.29 eV, so neither is given as a value.", "Energies are from the Fermi level, and states are counted down to −12 eV, or −17 for Eu 5d, Al 3p, V 3d and S 3p. A shell may have gaps between its marks, so its centre is a mean and needn't be a level. Weight in a distant band can pull a mark far out, and the centre too.", "Within 1.5 eV of the Fermi level the density of states, per eV and atom and averaged over about 0.1 eV, is highest (3.00) at −0.50 eV. It stays above half of that from −1.03 to −0.38 eV. Within 1.5 eV of the Fermi level it is lowest (0.027) at the upper end of that range.", "The remaining notes are on the crystal's structure and ground state.", "The V ions lie on a symmetry axis and, by a rough count from the net moment, may have their d level partly filled. Uniform strains that split it led to no clearly lower state, but no run started from a Jahn–Teller distortion that alternates from ion to ion. So r²SCAN could have missed a gap that needs such a distortion, or an order of the orbitals or charges.", "r²SCAN puts europium's filled 4f states too high, which often closes a gap, and then makes its magnetic order unreliable. In that functional the crystal's electrons nearly fill whole bands, so the real one may well be a semiconductor."]}, "run_times": {"this_property": ["Our DFT code, r²SCAN single point with density of states (24 atoms, 96 k-points, 704-point k-mesh for the density of states, spin-polarised): 6.5 min on 16 vCPUs (Intel Xeon)."]}}